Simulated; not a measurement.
{"formula": "Sm2O2(CO3)", "space_group": "Cmcm", "property": "band gap", "method": {"name": "HSE06, without phonons or spin–orbit coupling", "program": "our DFT code", "known_error": "In our tests on crystals other than halides to which it gave 4 to 6 eV, HSE06 missed 14 measured band gaps by 0.4 eV on average, nearly always too narrow, and 28 edges of absorption by as much, either way."}, "notes": ["HSE06's band edges were sought on its k-mesh, at points where the ground state's bands lie at or near their edges, and where its own levels pointed to a narrower gap. So a place that symmetry doesn't fix is usually taken from those bands, and is only rough.", "Real 4f levels can lie within the gap, and absorb light below it.", "Coordinates of k are in the reciprocal axes of the conventional cell.", "The remaining notes are on the crystal's structure and ground state.", "Sm is calculated as trivalent, with its 4f electrons held in the core, so their moment and levels are left out. Its PAW file is pslibrary's, regenerated with an added f projector that was set by agreement with VASP.", "Sm's empty 4f level may really lie below the conduction band, and narrow the gap."], "structure": {"cell": {"a": 3.863, "b": 6.961, "c": 15.445}, "sites": [["Sm", "8f", 0, 0.1648, 0.0944], ["C", "4c", 0, 0.4274, 0.25], ["O", "4c", 0, 0.2449, 0.25], ["O", "8f", 0, 0.1641, 0.5578], ["O", "8f", 0, 0.4852, 0.6763]], "relaxed_in": "r²SCAN", "starting_structure": "a guess, made by putting other elements into another crystal's structure, and relaxing or resizing it with learned potentials"}, "values": {"band_gap_eV": 5.71, "gap_type": "direct", "valence_top_at": "near k = (0.31, 1, 0)", "conduction_bottom_at": "near k = (0.31, 1, 0)", "least_direct_gap_eV": 5.71}, "ground_state": {"method": "r²SCAN", "program": "our DFT code", "energy_above_hull_meV_per_atom": 0, "band_gap_eV": 4.56, "magnetic_order_without_4f_moments": "none"}, "run_times": {"this_property": ["Our DFT code, HSE06 single point with band energies (16 atoms, 30 k-points, bands at 7 k-points): 85 s on 16 vCPUs (Intel Xeon)."]}}